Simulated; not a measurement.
{"series": "Reactions with H2O in the gas: addition, by its H–OH, at a precursor's (CH3)3CN", "what_changes": "the precursor, which may be a fragment of one or the product of its earlier exchanges, and may never have been made", "about": "These values are gathered from the members' own records, and the series may have further members that aren't given here. A pair of members is compared in the methods that have both. The methods disagree on it if two put it in opposite orders, each by more than any stated margin, and it's otherwise too close to tell if one is within that margin. Signs are counted likewise. A percentage is null where the mean size is within the margin. Agreement between methods doesn't show that they're right.", "quantities": [{"quantity": "the reaction's enthalpy at 298 K, in kJ/mol", "methods_and_checks": ["Single points in def2-TZVPD in PySCF, on ωB97X-D3(BJ) structures (or in a few cases ωB97X-V's) that the learned potential OrbMol-v2 proposed, with harmonic thermal terms. Each is one reaction of free molecules in the gas, which was listed by rule, and the pair may react faster in another way. Against measurements on small molecules, ωB97M-V missed three of our five marks. Its reaction enthalpies are off by 7 kJ/mol on average (8%) in 27 cases with no transition metal, which passed, and by 20 (24%) in 14 with one, which missed. Its 16 rates of abstraction are off threefold on average, which passed. Its 12 other rates are off twentyfold, and their changes between like cases by 106%, which missed. The worst are its only two of transition metals: Ti(NMe2)4 with NH3 is ten million times too slow, for no known reason, and Fe(CO)4 with H2, which changes spin, 20,000 times too fast. Its 20 activation energies are off by 7 kJ/mol (42%), which missed. In that order CCSD(T), which lacks that Ti case, is off by 6%, 16%, elevenfold, eightfold and 21%. Four more cases have no calculated rate. Nearly all the rates are of silanes and germanes, and none is of Mo, W, Ru, Rh or Ir, nor of an exchange between centres, a silylation, an addition to an oxo or a transfer of O."], "members": [{"member": "Mo((CH3)3CN)2(N(CH3)2)2 + H2O → Mo((CH3)3CNH)((CH3)3CN)(N(CH3)2)2(OH)", "note": "Its own record has doubts.", "ωB97M-V": -13.0, "PW6B95-D3(BJ)": -12.1, "PBE0-D3(BJ)": -9.2, "r²SCAN-D4": -24.3}, {"member": "Mo((CH3)3CN)2Cl2 + H2O → Mo((CH3)3CNH)((CH3)3CN)(OH)Cl2", "note": "Its own record has doubts.", "ωB97M-V": -44.7, "PW6B95-D3(BJ)": -40.4, "PBE0-D3(BJ)": -40.7, "r²SCAN-D4": -51.8}, {"member": "Nb((CH3)3CN)(N(CH3)2)3 + H2O → Nb((CH3)3CNH)(N(CH3)2)3(OH)", "note": "Its own record has doubts.", "ωB97M-V": -58.8, "PW6B95-D3(BJ)": -52.9, "PBE0-D3(BJ)": -53.9, "r²SCAN-D4": -71.2}, {"member": "Ta((CH3)3CN)(N(CH3)2)3 + H2O → Ta((CH3)3CNH)(N(CH3)2)3(OH)", "note": "Its own record has doubts.", "ωB97M-V": -97.3, "PW6B95-D3(BJ)": -86.7, "PBE0-D3(BJ)": -85.8, "r²SCAN-D4": -98.2}, {"member": "W((CH3)3CN)2(N(CH3)2)2 + H2O → W((CH3)3CNH)((CH3)3CN)(N(CH3)2)2(OH)", "note": "Its own record has doubts.", "ωB97M-V": -47.6, "PW6B95-D3(BJ)": -44.8, "PBE0-D3(BJ)": -41.8, "r²SCAN-D4": -53.4}], "agreement": {"margin": 4.0, "all methods": {"on_each_member's_sign": {"agree": 5, "disagree": 0}, "on_each_pair's_order": {"agree": 9, "disagree": 0, "too_close_to_tell": 1}}, "PW6B95-D3(BJ) against ωB97M-V": {"on_each_member's_sign": {"agree": 5, "disagree": 0}, "on_each_pair's_order": {"agree": 9, "disagree": 0, "too_close_to_tell": 1}, "mean_difference": 4.9, "mean_absolute_difference_as_percent_of_the_mean_size": 9.4, "mean_absolute_difference_in_changes_between_members_as_percent_of_their_mean_size": 12.3}, "PBE0-D3(BJ) against ωB97M-V": {"on_each_member's_sign": {"agree": 5, "disagree": 0}, "on_each_pair's_order": {"agree": 9, "disagree": 0, "too_close_to_tell": 1}, "mean_difference": 6.0, "mean_absolute_difference_as_percent_of_the_mean_size": 11.5, "mean_absolute_difference_in_changes_between_members_as_percent_of_their_mean_size": 9.4}, "r²SCAN-D4 against ωB97M-V": {"on_each_member's_sign": {"agree": 5, "disagree": 0}, "on_each_pair's_order": {"agree": 9, "disagree": 0, "too_close_to_tell": 1}, "mean_difference": -7.5, "mean_absolute_difference_as_percent_of_the_mean_size": 14.3, "mean_absolute_difference_in_changes_between_members_as_percent_of_their_mean_size": 15.6}}}, {"quantity": "the enthalpy of the fastest path's highest saddle over the free reactants at 298 K, in kJ/mol", "methods_and_checks": ["Single points in def2-TZVPD in PySCF, on ωB97X-D3(BJ) structures (or in a few cases ωB97X-V's) that the learned potential OrbMol-v2 proposed, with harmonic thermal terms. Each is one reaction of free molecules in the gas, which was listed by rule, and the pair may react faster in another way. Against measurements on small molecules, ωB97M-V missed three of our five marks. Its reaction enthalpies are off by 7 kJ/mol on average (8%) in 27 cases with no transition metal, which passed, and by 20 (24%) in 14 with one, which missed. Its 16 rates of abstraction are off threefold on average, which passed. Its 12 other rates are off twentyfold, and their changes between like cases by 106%, which missed. The worst are its only two of transition metals: Ti(NMe2)4 with NH3 is ten million times too slow, for no known reason, and Fe(CO)4 with H2, which changes spin, 20,000 times too fast. Its 20 activation energies are off by 7 kJ/mol (42%), which missed. In that order CCSD(T), which lacks that Ti case, is off by 6%, 16%, elevenfold, eightfold and 21%. Four more cases have no calculated rate. Nearly all the rates are of silanes and germanes, and none is of Mo, W, Ru, Rh or Ir, nor of an exchange between centres, a silylation, an addition to an oxo or a transfer of O."], "members": [{"member": "Mo((CH3)3CN)2(N(CH3)2)2 + H2O → Mo((CH3)3CNH)((CH3)3CN)(N(CH3)2)2(OH)", "note": "Its own record has doubts.", "ωB97M-V": 43.4, "PW6B95-D3(BJ)": 44.7, "PBE0-D3(BJ)": 41.8, "r²SCAN-D4": 30.7}, {"member": "Mo((CH3)3CN)2Cl2 + H2O → Mo((CH3)3CNH)((CH3)3CN)(OH)Cl2", "note": "Its own record has doubts.", "ωB97M-V": 43.5, "PW6B95-D3(BJ)": 47.3, "PBE0-D3(BJ)": 41.0, "r²SCAN-D4": 31.9}, {"member": "Nb((CH3)3CN)(N(CH3)2)3 + H2O → Nb((CH3)3CNH)(N(CH3)2)3(OH)", "note": "Its own record has doubts.", "ωB97M-V": 27.0, "PW6B95-D3(BJ)": 32.5, "PBE0-D3(BJ)": 23.6, "r²SCAN-D4": 9.8}, {"member": "Ta((CH3)3CN)(N(CH3)2)3 + H2O → Ta((CH3)3CNH)(N(CH3)2)3(OH)", "note": "Its own record has doubts.", "ωB97M-V": 9.0, "PW6B95-D3(BJ)": 15.8, "PBE0-D3(BJ)": 7.9, "r²SCAN-D4": -3.9}, {"member": "W((CH3)3CN)2(N(CH3)2)2 + H2O → W((CH3)3CNH)((CH3)3CN)(N(CH3)2)2(OH)", "note": "Its own record has doubts.", "ωB97M-V": 29.7, "PBE0-D3(BJ)": 28.7, "r²SCAN-D4": 18.7}], "agreement": {"margin": 4.0, "all methods": {"on_each_member's_sign": {"agree": 4, "disagree": 0, "too_close_to_tell": 1}, "on_each_pair's_order": {"agree": 8, "disagree": 0, "too_close_to_tell": 2}}, "PBE0-D3(BJ) against ωB97M-V": {"on_each_member's_sign": {"agree": 5, "disagree": 0}, "on_each_pair's_order": {"agree": 8, "disagree": 0, "too_close_to_tell": 2}, "mean_difference": -1.92, "mean_absolute_difference_as_percent_of_the_mean_size": 6.3, "mean_absolute_difference_in_changes_between_members_as_percent_of_their_mean_size": 7.3}, "r²SCAN-D4 against ωB97M-V": {"on_each_member's_sign": {"agree": 4, "disagree": 0, "too_close_to_tell": 1}, "on_each_pair's_order": {"agree": 8, "disagree": 0, "too_close_to_tell": 2}, "mean_difference": -13.1, "mean_absolute_difference_as_percent_of_the_mean_size": 42.9, "mean_absolute_difference_in_changes_between_members_as_percent_of_their_mean_size": 16.0}, "PW6B95-D3(BJ) against ωB97M-V": {"on_each_member's_sign": {"agree": 4, "disagree": 0}, "on_each_pair's_order": {"agree": 5, "disagree": 0, "too_close_to_tell": 1}, "mean_difference": 4.35, "mean_absolute_difference_as_percent_of_the_mean_size": 14.2, "mean_absolute_difference_in_changes_between_members_as_percent_of_their_mean_size": 15.2}}}]}